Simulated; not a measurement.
{"reaction": "PtF6 + Al(C2H5)3 → Pt(C2H5)F5 + Al(C2H5)2F", "what": "Exchange of ligands in the gas: F on Pt changes places with C2H5 on the Al of Al(C2H5)3.", "about": "One reaction of two uncharged molecules in the gas. The first is a precursor for atomic layer or chemical vapour deposition, a fragment of one or the product of its earlier exchanges, and the other a co-reactant, etchant, by-product or radical that it may meet. Such reactions run where doses overlap, and are only analogues of those on a surface. The reaction was listed by rule, so the same pair may react faster in another way, and its molecules may never have been made. Each is taken as a monomer, though some, such as BH3 and many of Al's, dimerise. Formulas show which atoms are joined, and no multiple bonds.", "method": {"program": "PySCF 2.15.1, in Gaussian basis sets with density fitting. Elements beyond Kr have scalar-relativistic core potentials, and lighter ones no relativity.", "search": "The learned potential OrbMol-v2 searched each molecule's shapes, conformers and spins. It sought the path from random guesses with the bonds half made, and by drawing the free molecules together, and followed each saddle down on both sides. Isomers of one complex are taken to interconvert freely.", "structures": "The lowest few forms of each molecule and the lowest path's saddles were relaxed in ωB97X-D3(BJ), in def2-TZVP with def2-SVP on C and H. So were that path's intermediates, and the reactants' complex and the deepest one where the potential binds them by over 34 kJ/mol, in one whole spin. That functional also gave the harmonic vibrations (by finite differences), the dipoles, the Mayer bond orders and the Hirshfeld charges, whose free atoms are spherical, spin-restricted Hartree–Fock ones."}, "no_result": "Pt(C2H5)F5 has no result, as its calculation gave no sound minimum. So no path was sought.", "run_times": ["search over shapes, conformers and spins, with the learned potential OrbMol-v2, 4 runs (7 to 22 atoms): 31 to 100 s each on 4 vCPUs (AMD EPYC, Intel Xeon).", "ωB97X-D3(BJ) relaxations and vibrations, and single points in four functionals, in PySCF (7 atoms): 4,288 s on 16 vCPUs (AMD EPYC).", "ωB97X-D3(BJ) relaxations and vibrations, and single points in four functionals, in PySCF, 3 runs (13 to 22 atoms): 487 to 4,026 s each on 8 vCPUs (AMD EPYC, Intel Xeon)."]}